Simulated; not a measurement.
{"film": "amorphous In–Ga–Zn oxide (In:Ga:Zn = 3:2:1)", "defect": "one H in an oxygen vacancy", "series": "Single H atoms in oxygen vacancies in amorphous In–Ga–Zn oxide (In:Ga:Zn = 3:2:1), from site to site", "method": "Plane-wave PAW DFT in our DFT code, at the one k-point (¼, ¼, ¼) and at the film's own fixed lattice. r²SCAN found the structures, with the middle of a smooth cutoff at 330 eV in the searches and then at 540 eV. HSE06, DD-PBE0 and HISS are single points at those structures, at 510 eV. DD-PBE0 has 1/ε∞ = 0.267 of exact exchange, by the film's calculated ε∞, and HISS is a double range-separated hybrid. An even number of electrons was relaxed without spin, and then tested for a lower magnetic state in r²SCAN, but in the hybrids only at saddles with a narrow gap. \"HSE06, relaxed\" is no single point, but has each structure converged again in HSE06. At each charge DFT relaxed starting structures about the site, and for a full shell that stayed there a learned potential proposed more. The lowest form at the site was taken, which needn't be the lowest in the cell. Where hops were searched, it then settled, step by step, into any lower minimum that it reaches with its electrons kept, either over less than 0.2 eV or, if that minimum is no hop away, by a way no higher than its lowest hop. Values are for the settled form unless they say otherwise. Only forms with the H on metal were searched, and a hydroxyl beside trapped electrons may lie lower. Further electrons count as the defect's if a metal within 4.2 Å of the H has a good share of them, so their trap may be a new bond beside it. Some starts at −1 moved metals or an O by 1 to 3 Å to make room for one, and how fast such a form arises is unknown. The learned potential followed up only the first round of those starts, and only where that gave a new or lower form. A hop moves an O or H by over 1.5 Å to another site, or changes what an H is bonded to. It keeps any trapped electrons at every minimum and saddle on its way, and in r²SCAN has a barrier back of at least 0.15 eV. Its barrier is r²SCAN's highest saddle over the start, with no zero-point energy or correction for images. Where it has several, those within 0.1 eV of that one were tested too, and some lower ones, as where its prefactor is large. Its rate adds the waiting time over any of them that lengthens the wait by a quarter or more in some method. An untested one may still be the slowest. A rate is along that one way, and counts no time in any minimum but the start. A hop's end may fall further. A single hop may be undone, so these aren't the activation energies of diffusion. Climbing-image nudged elastic bands (NEBs) ran towards the likeliest neighbouring minima. A saddle was sought at each hump, and any that converged was relaxed down both sides, until saddles, or NEBs with no hump, joined the two ends, or a few rounds had run. The lowest hops found are given, with each sort of end in turn. Rates are from harmonic transition-state theory with quantum modes and no thermal expansion, times Skodje and Truhlar's tunnelling factor for a parabolic barrier. A prefactor is one saddle's rate divided by exp(−barrier/kT), so it includes the zero-point energy, which the barrier leaves out. Every method's rate has r²SCAN's prefactor, in which any other mode within 15 cm⁻¹ of zero counts as 15. The modes are the whole cell's, at the lower cutoff. Structures and charges are r²SCAN's. In, Ga and Zn count as bonded to O within 2.65, 2.35 and 2.5 Å, and to H within 2.45, 2.2 and 2.25. A bond to O is broken or made if it passes that by 0.15 Å on both sides. Coordinates are in Å from the O, the vacant site, the H or the middle of two H.", "film's_making": "The film is modelled by 8 cubic, periodic and stoichiometric cells of 174 atoms, with no surface and no hydrogen of their own. A learned potential cooled each from a melt, at 10 K/ps from 1,900 to 700 K, at no pressure. r²SCAN relaxed the cells to zero pressure, though a cube keeps a shear stress of about 1 GPa, and aged them: it put a vacancy (neutral, and +2) or a proton at each O, or a hydride beside each metal atom, relaxed, undid that and relaxed again, and kept any form that was over 0.04 eV lower with no O–O or metal–metal bond. A wider search can still find lower ones. A sputtered or ALD film isn't made so, and its structure may differ.", "known_errors": "At 34 sites r²SCAN's search was repeated with twice the effort and another seed. Of their 50 lowest barriers, 37 stayed within 0.05 eV. The rest moved by a median of 24%, and three several-fold, mostly as the defect began in another form. At the full cutoff and with opposite finite differences, 12 hops' r²SCAN prefactors moved by 0.08 of a decade (root mean square; 20%), but the harmonic approximation itself wasn't tested. Converged again in cells eight times as large, in r²SCAN at the lower cutoff, 61 barriers moved by 0.10 eV (root mean square; 12% of their mean), and most where the defect rearranges the film widely. Nine more had saddles whose filled level lay over r²SCAN's conduction edge or within 0.3 eV of it, and at least four of those ionised. Even with their electrons kept at the defect, the nine fell by 25% on average (17% in HSE06 at those structures), and two by over 75%. At the same structures, 31 r²SCAN barriers differed in VASP by 0.05 eV (root mean square; 6%). Against the RPA at the same structures, 36 barriers of defects with H were on average 12% lower in r²SCAN, and 7 to 8% in HSE06 and DD-PBE0, while HISS's scattered by 12%. For 24 of bare vacancies, the root mean square difference was 5% in HSE06 and DD-PBE0, 10% in r²SCAN and 14% in HISS.", "lab_check": "We found no measured barrier or rate that is known to be this defect's, so these values are unchecked. Models of films' anneals and transistors' drift that were built on like calculations have missed their tests against measurements.", "cell": {"atoms": "In36 Ga24 Zn12 O102", "side_Å": 13.03, "film's_density_g/cm³": 6.15}, "site": "cell 4, site 167 (In2GaZn), an O that was chosen at random, apart from its cell's others", "charges": [{"charge": "+1", "start": {"vacant_O_site_in_the_perfect_film": {"its_metals_(and_how_many_O_each_has)": "Ga at 1.91 Å (5 O), In at 2.17 Å (5 O), In at 2.21 Å (5 O), Zn at 2.24 Å (5 O)", "Bader_charge_e": -1.3, "electron's_potential_energy_over_the_mean_at_O_eV": -0.04}, "hydrogen_is": "H on metal", "hydrogen": [{"nearest_O_Å": 2.678, "its_metals": "In at 1.98 Å (4 O), In at 2.01 Å (5 O)", "Bader_charge_e": -0.46}]}, "search": "50 relaxations at neighbouring places, 19 NEBs and 28 saddles", "ionising": "It can give electrons to the conduction band, as it becomes a hydroxyl. In r²SCAN the lowest such way found has its top 1.25 eV over the start. That is only an upper bound, and has no rate, since the band lies well over its true edge at this k-point. That way is lower than any hop that was found at this charge, so in r²SCAN it would probably ionise first.", "hops": [{"hop": "H moves among the metals", "saddles_on_the_way": 1, "H_moves_Å": [3.84], "film's_change": {"furthest_move": "O by 0.84 Å", "move_over_0.5_Å": "2 O", "bonds_broken": "1 In–O", "bonds_made": "2 In–O"}, "saddle": {"its_unstable_mode_moves_most": "H", "hydrogen": [{"nearest_O_Å": 2.377, "its_metals": "In at 1.91 Å (5 O), In at 2.17 Å (4 O)", "Bader_charge_e": -0.42}], "atoms_within_3.5_Å_of_the_moving_H_xyz": "H 0.00 0.00 0.00; In 1.16 1.52 0.04; In -0.48 -2.08 -0.35; O -0.01 -1.04 -2.14; O 0.57 0.68 2.25; Ga -1.03 0.49 -2.14; O -1.41 -1.60 1.55; O 2.60 -0.06 0.56; O -0.03 2.03 -1.79; O -2.46 0.56 -1.01; Zn -1.34 0.31 2.52; In -3.23 -0.79 0.47; Ga 2.36 -0.07 2.41", "imaginary_wavenumber_cm⁻¹": 138}, "end": {"hydrogen_is": "H on metal", "hydrogen": [{"nearest_O_Å": 2.487, "its_metals": "In at 1.79 Å (4 O), Zn at 2.22 Å (5 O)", "Bader_charge_e": -0.39}]}, "end_over_the_start_eV": {"r²SCAN": 0.97, "HSE06": 0.98, "DD-PBE0": 0.98, "HISS": 1.01}, "barrier_eV": {"r²SCAN": 1.32, "HSE06": 1.34, "DD-PBE0": 1.34, "HISS": 1.41, "HSE06, relaxed": 1.39}, "barrier's_range_across_methods": {"eV": 0.09, "percent_of_their_mean": 7}, "zero-point_change_eV": 0.0, "rates": {"100 °C": {"prefactor_THz": 5.1, "log10_of_the_rate_per_second": {"r²SCAN": -5.1, "HSE06": -5.3, "DD-PBE0": -5.4, "HISS": -6.3, "HSE06, relaxed": -6.1}, "range_in_decades": 1.3, "H's_rate_over_D's": 1.1}, "250 °C": {"prefactor_THz": 5.4, "log10_of_the_rate_per_second": {"r²SCAN": 0.0, "HSE06": -0.1, "DD-PBE0": -0.2, "HISS": -0.9, "HSE06, relaxed": -0.7}, "range_in_decades": 0.9, "H's_rate_over_D's": 1.1}, "400 °C": {"prefactor_THz": 5.5, "log10_of_the_rate_per_second": {"r²SCAN": 2.9, "HSE06": 2.7, "DD-PBE0": 2.7, "HISS": 2.2, "HSE06, relaxed": 2.3}, "range_in_decades": 0.7, "H's_rate_over_D's": 1.1}}, "notes": ["At the end, relaxing in HSE06 led to another structure, with a move of 0.7 Å, so that has no value."]}, {"hop": "H moves among the metals", "saddles_on_the_way": 1, "H_moves_Å": [4.87], "film's_change": {"furthest_move": "O by 1.06 Å", "move_over_0.5_Å": "1 O and 1 In", "bonds_made": "1 Ga–O"}, "saddle": {"its_unstable_mode_moves_most": "H", "hydrogen": [{"nearest_O_Å": 2.176, "its_metals": "In at 1.75 Å (4 O)", "Bader_charge_e": -0.35}], "atoms_within_3.5_Å_of_the_moving_H_xyz": "H 0.00 0.00 0.00; In -0.01 1.11 -1.36; O 1.45 -1.37 0.86; Ga -0.11 -2.26 0.52; O -0.95 2.13 0.48; O 0.91 -0.63 -2.25; O -1.46 -1.32 1.70; In -1.46 0.95 2.18; Zn 1.93 -0.08 2.13; Zn 2.35 -1.55 -0.80; O -1.72 -2.33 -0.66; O -2.06 1.11 -1.88; In -3.07 -0.95 0.34; O 0.33 0.27 3.28; In -0.45 -2.25 -2.52; O 0.74 -3.23 -1.03", "imaginary_wavenumber_cm⁻¹": 277}, "end": {"hydrogen_is": "H on metal", "hydrogen": [{"nearest_O_Å": 2.418, "its_metals": "In at 1.80 Å (5 O), In at 2.15 Å (5 O)", "Bader_charge_e": -0.46}]}, "end_over_the_start_eV": {"r²SCAN": 0.75, "HSE06": 0.78, "DD-PBE0": 0.79, "HISS": 0.86, "HSE06, relaxed": 0.8}, "barrier_eV": {"r²SCAN": 1.49, "HSE06": 1.44, "DD-PBE0": 1.45, "HISS": 1.49, "HSE06, relaxed": 1.44}, "barrier's_range_across_methods": {"eV": 0.05, "percent_of_their_mean": 3}, "zero-point_change_eV": 0.01, "rates": {"100 °C": {"prefactor_THz": 21.0, "log10_of_the_rate_per_second": {"r²SCAN": -6.8, "HSE06": -6.2, "DD-PBE0": -6.2, "HISS": -6.8, "HSE06, relaxed": -6.1}, "range_in_decades": 0.7, "H's_rate_over_D's": 1.2}, "250 °C": {"prefactor_THz": 26.0, "log10_of_the_rate_per_second": {"r²SCAN": -0.9, "HSE06": -0.5, "DD-PBE0": -0.5, "HISS": -0.9, "HSE06, relaxed": -0.5}, "range_in_decades": 0.5, "H's_rate_over_D's": 1.2}, "400 °C": {"prefactor_THz": 29.0, "log10_of_the_rate_per_second": {"r²SCAN": 2.3, "HSE06": 2.7, "DD-PBE0": 2.6, "HISS": 2.3, "HSE06, relaxed": 2.7}, "range_in_decades": 0.4, "H's_rate_over_D's": 1.2}}}]}], "note_on_the_runs": "A run of rough relaxations has up to four, with the time of all and the steps of the longest.", "run_times": ["rough r²SCAN relaxations of a search, in our DFT code, 18 runs (174 atoms): 284 to 786 s each on 8 vCPUs (AMD EPYC).", "rough r²SCAN bands, with their saddles and descents, in our DFT code, 19 runs (174 atoms): 256 to 1,948 s each on 8 vCPUs (AMD EPYC).", "r²SCAN saddle search and single point, in our DFT code, 3 runs (174 atoms): 224 to 401 s each on 8 vCPUs (AMD EPYC).", "single points in HSE06, DD-PBE0, HISS, with the search for lower states, in our DFT code, 4 runs (174 atoms): 38 to 39 s each on one H200.", "HSE06 saddle search and single point, in our DFT code, 2 runs (174 atoms): 28 to 65 s each on one H200.", "r²SCAN relaxation and single point, in our DFT code, 2 runs (174 atoms): 216 to 234 s each on 8 vCPUs (AMD EPYC).", "HSE06 relaxation and single point, in our DFT code, 2 runs (174 atoms): 22 to 23 s each on one H200.", "the whole cell's rough r²SCAN force constants, by finite differences, in our DFT code, 3 runs (174 atoms): 186 to 201 s each on one H200."]}